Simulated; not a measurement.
{"formula": "La3YZr4O14", "space_group": "R-3m", "property": "phonon spectrum", "method": {"name": "harmonic phonons by finite displacements in r²SCAN", "program": "Our DFT code for the forces and phonopy 4.13 for the interpolation, with our own scripts for the force constants and sums", "known_error": "In our tests of r²SCAN, 11 of 136 crystals with a measured structure had an imaginary mode, and in 7 crystals whose lowest mode was at 20i to 73i cm⁻¹, VASP's lay within 9 cm⁻¹ of it."}, "notes": ["The force constants are from frozen waves at 4 distinct wavevectors, on a superlattice that is at least 15 Å across.", "The LO–TO splitting is from Born charges and ε∞ found by perturbation theory in our DFT code with r²SCAN.", "The zone's boundary is listed only where a wave doubles the cell.", "The dispersion's lines are in the reciprocal axes of the conventional cell, and run from Γ up to the wave that doubles the primitive cell. A point with * is interpolated, which is least sure for the lowest branches, and can make a real mode imaginary. At ζ = 0 the longitudinal modes have their shift for that direction.", "A negative frequency is an imaginary one.", "Wavevectors q are in the reciprocal axes of the conventional cell.", "The remaining notes are on the crystal's structure and ground state.", "The gap in r²SCAN is typically 20 to 30% too narrow, by our tests."], "caution": "Some of these results are doubtful; see the notes after them.", "values": {"has_imaginary_modes": true, "most_imaginary_frequency_cm-1": -80, "most_imaginary_at": "Γ", "highest_frequency_cm-1": 759, "optical_frequencies_at_gamma_cm-1": [-80, -80, 69, 86, 86, 96, 102, 102, 116, 116, 128, 138, 138, 147, 147, 148, 175, 190, 190, 207, 219, 219, 229, 229, 253, 255, 280, 280, 294, 294, 296, 296, 302, 313, 313, 317, 317, 333, 357, 357, 362, 380, 382, 382, 388, 388, 391, 488, 489, 495, 495, 506, 506, 526, 552, 553, 553, 557, 557, 562, 747, 748, 748], "frequencies_at_zone_boundary_cm-1": {"q = (0, 0, 3/2)": [-70, -70, 72, 74, 74, 94, 94, 102, 102, 121, 129, 133, 133, 147, 147, 168, 178, 180, 180, 186, 186, 191, 191, 201, 216, 236, 242, 248, 248, 266, 266, 269, 272, 295, 295, 312, 325, 325, 336, 336, 345, 345, 367, 371, 371, 383, 383, 387, 405, 408, 458, 458, 516, 516, 519, 550, 552, 560, 562, 562, 567, 567, 662, 747, 749, 749], "q = (1/2, 0, 1/2)": [-65, 33, 72, 76, 76, 78, 101, 102, 110, 119, 121, 122, 128, 133, 139, 149, 158, 170, 180, 189, 192, 194, 198, 203, 212, 223, 248, 260, 263, 275, 276, 287, 288, 289, 298, 300, 316, 329, 335, 335, 348, 350, 364, 370, 378, 380, 380, 388, 394, 415, 455, 460, 509, 511, 529, 539, 552, 557, 564, 564, 566, 567, 663, 747, 748, 750], "q = (0, 1/2, 1)": [-56, -33, 66, 83, 83, 87, 91, 92, 119, 125, 129, 132, 141, 149, 151, 152, 173, 175, 178, 180, 182, 196, 197, 207, 234, 240, 242, 245, 247, 262, 271, 271, 281, 298, 316, 319, 324, 325, 328, 335, 340, 344, 359, 360, 376, 380, 386, 392, 395, 407, 450, 455, 502, 515, 537, 540, 552, 557, 565, 568, 569, 569, 707, 707, 752, 754]}, "dispersion_cm-1": {"(ζ, 0, 0)": {"ζ = 0": [-80, -59, 0, 0, 0, 69, 86, 90, 96, 102, 102, 116, 121, 128, 138, 139, 147, 148, 151, 175, 190, 207, 219, 219, 228, 229, 234, 253, 255, 280, 280, 294, 294, 296, 296, 302, 313, 313, 317, 333, 351, 357, 362, 380, 382, 382, 388, 388, 391, 464, 488, 489, 495, 506, 506, 526, 552, 553, 553, 557, 557, 561, 664, 747, 748, 748], "ζ = 3/4*": [-69, -37, 69, 75, 76, 88, 94, 105, 111, 117, 126, 133, 137, 143, 148, 148, 155, 157, 178, 180, 188, 199, 199, 215, 224, 235, 238, 256, 258, 266, 267, 274, 289, 292, 292, 317, 322, 325, 329, 333, 350, 353, 361, 370, 372, 376, 381, 389, 397, 412, 462, 464, 510, 511, 529, 540, 551, 559, 563, 565, 566, 567, 672, 733, 750, 756], "ζ = 3/2": [-56, -33, 66, 83, 83, 87, 91, 92, 119, 125, 129, 132, 141, 149, 151, 152, 173, 175, 178, 180, 182, 196, 197, 207, 234, 240, 242, 245, 247, 262, 271, 271, 281, 298, 316, 319, 324, 325, 328, 335, 340, 344, 359, 360, 376, 380, 386, 392, 395, 407, 450, 455, 502, 515, 537, 540, 552, 557, 565, 568, 569, 569, 707, 707, 752, 754]}, "(ζ, ζ, 0)": {"ζ = 0": [-80, -59, 0, 0, 0, 69, 86, 90, 96, 102, 102, 116, 121, 128, 138, 139, 147, 148, 151, 175, 190, 207, 219, 219, 228, 229, 234, 253, 255, 280, 280, 294, 294, 296, 296, 302, 313, 313, 317, 333, 351, 357, 362, 380, 382, 382, 388, 388, 391, 464, 488, 489, 495, 506, 506, 526, 552, 553, 553, 557, 557, 561, 664, 747, 748, 748], "ζ = 1/3*": [-49, -34, 69, 82, 86, 88, 97, 99, 106, 118, 120, 128, 137, 142, 147, 160, 166, 168, 178, 182, 191, 195, 208, 215, 222, 238, 238, 252, 253, 266, 270, 280, 287, 295, 299, 314, 318, 326, 331, 336, 345, 348, 361, 371, 372, 379, 384, 390, 399, 404, 451, 456, 502, 521, 529, 538, 552, 557, 566, 567, 569, 569, 685, 721, 750, 759], "ζ = 1/2": [-56, -33, 66, 83, 83, 87, 91, 92, 119, 125, 129, 132, 141, 149, 151, 152, 173, 175, 178, 180, 182, 196, 197, 207, 234, 240, 242, 245, 247, 262, 271, 271, 281, 298, 316, 319, 324, 325, 328, 335, 340, 344, 359, 360, 376, 380, 386, 392, 395, 407, 450, 455, 502, 515, 537, 540, 552, 557, 565, 568, 569, 569, 707, 707, 752, 754]}, "(0, 0, ζ)": {"ζ = 0": [-80, -80, 0, 0, 0, 69, 86, 86, 98, 102, 102, 116, 116, 128, 138, 138, 147, 147, 157, 183, 190, 190, 219, 219, 229, 229, 240, 253, 255, 280, 280, 294, 294, 296, 296, 302, 313, 313, 317, 317, 357, 357, 361, 380, 382, 382, 388, 388, 391, 460, 488, 495, 495, 506, 506, 526, 552, 553, 553, 557, 557, 561, 668, 747, 748, 748], "ζ = 3/4*": [-75, -75, 46, 46, 71, 91, 91, 91, 103, 103, 123, 125, 125, 125, 145, 145, 161, 161, 165, 187, 187, 200, 200, 200, 233, 242, 243, 243, 244, 271, 271, 280, 293, 300, 300, 305, 321, 321, 324, 324, 356, 356, 365, 373, 373, 380, 380, 385, 395, 429, 478, 478, 513, 513, 514, 534, 552, 557, 557, 561, 563, 563, 666, 747, 749, 749], "ζ = 3/2": [-70, -70, 72, 74, 74, 94, 94, 102, 102, 121, 129, 133, 133, 147, 147, 168, 178, 180, 180, 186, 186, 191, 191, 201, 216, 236, 242, 248, 248, 266, 266, 269, 272, 295, 295, 312, 325, 325, 336, 336, 345, 345, 367, 371, 371, 383, 383, 387, 405, 408, 458, 458, 516, 516, 519, 550, 552, 560, 562, 562, 567, 567, 662, 747, 749, 749]}}, "density_of_states": {"bin_width_cm-1": 40, "percent_of_modes": [0, 3, 9, 10, 8, 6, 8, 8, 8, 10, 2, 3, 3, 6, 6, 0, 1, 1, 4], "percent_imaginary": 2.8}, "mean_frequency_cm-1": null, "zero_point_energy_meV_per_atom": null, "vibrational_entropy_J_per_K_mol_atoms": null, "isochoric_heat_capacity_J_per_K_mol_atoms": null}, "structure": {"cell": {"a": 7.594, "c": 18.588}, "sites": [["La", "9d", 0.5, 0, 0.5], ["Y", "3a", 0, 0, 0], ["Zr", "3b", 0, 0, 0.5], ["Zr", "9e", 0.5, 0, 0], ["O", "6c", 0, 0, 0.119], ["O", "18h", 0.1389, 0.8611, 0.4445], ["O", "18h", 0.1402, 0.8598, 0.6933]], "relaxed_in": "r²SCAN", "starting_structure": "a guess, made by putting other elements into another crystal's structure, and relaxing or resizing it with learned potentials"}, "ground_state": {"method": "r²SCAN", "program": "our DFT code", "energy_above_hull_meV_per_atom": 16, "magnetic_order": "none"}, "notes_on_the_results": {"notes": ["There are imaginary modes at 4 of the 4 wavevectors that were calculated. The lowest calculated mode is 80i cm⁻¹ at Γ. It has 75% of its kinetic energy on Y and 16% on O, and moves the atoms mostly perpendicular to c. Y moves furthest. So the crystal would distort at 0 K, unless zero-point motion prevents it. Heat can make such a structure stable, which harmonic phonons can't show.", "The optical frequencies at Γ are without the shift of the longitudinal modes, which takes none above the highest.", "The sums over the modes don't count as values, since they need every mode to be real. With every imaginary mode, which is 2.8% of all, taken as a real one of the same size, the sums over the zone give a mean frequency of 314 cm⁻¹, a zero-point energy of 58.3 meV per atom, and at 298 K an entropy of 22.6 and a heat capacity of 20.1 J/(K·mol of atoms). The lowest gap in the spectrum runs from 570 to 662 cm⁻¹."]}, "run_times": {"this_property": ["Our DFT code, r²SCAN single point (22 atoms, 4×4×4 k-mesh): 16 s on 4 vCPUs (AMD EPYC).", "Our DFT code, r²SCAN single point, 69 runs: from 8 s (22 atoms, 4×4×4 k-mesh) to 40 s (44 atoms, 32 k-points) on 16 vCPUs, summing to 27 min.", "Our DFT code, r²SCAN DFPT permittivity and Born charges with their ground state (22 atoms, 3×3×3 k-mesh, further k-points of its own for the field's response): 30 s on 16 vCPUs (AMD EPYC).", "phonopy, phonon spectrum and thermal properties from given force constants (22 atoms): 4 s on 4 vCPUs (AMD EPYC).", "phonopy, phonon density of states from given force constants (22 atoms): 2 s on 4 vCPUs (AMD EPYC).", "phonopy, phonon dispersion from given force constants (22 atoms): 2 s on 4 vCPUs (AMD EPYC).", "Together these used 7.3 vCPU-hours."]}}